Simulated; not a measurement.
{"material": "I-4 ZnGa₂S₄(100) on P4/nmm WO₃(001)", "family": "junctions of semiconductors and insulators", "design": {"substrate": "WO3", "film": "ZnGa2S4", "fit": 1}, "method": "One abrupt interface between two stoichiometric slabs in vacuum, at 0 K, with the film strained to the substrate. Indices are on the axes of each space group's standard setting. Each crystal was relaxed beforehand in r²SCAN+rVV10 in VASP. The learned potential PET-MAD ranked its faces and endings, and with D3 chose the arrangement, and but for magnetic metals and some other magnets set the film's thinning and inner displacements and each slab's far face, which DFT holds as they are. r²SCAN+rVV10 in our DFT code (PAW, 480 eV, dipole correction) relaxed up to 6 Å on each side of the interface, and the same atoms of each slab alone, for up to three pairs of endings. The values are those of the pair with the highest work of separation less the cost of its two cuts, which is the potential's less what the bare slabs gain in DFT. Band edges are those of the unstrained bulk crystals in HSE06, plus any spin–orbit shift from r²SCAN in VASP, lined up by the atoms' potentials in each slab's middle, and followed to the interface along any field there.", "check_against_measurements": {"summary": "The valence offsets were compared with published measurements on 103 pairs, whatever face was measured, and the conduction offsets on 40, many of them derived from measured gaps. They were 0.91 and 0.93 eV off (root mean square). Half of the valence offsets were within 0.38 eV, but 19 missed by over 1 eV, and the worst by 3.9 eV. Sorted afterwards, those with a face that is said to be made neutral by a partly filled plane, or with a warning of a field, did no better than predicting no change, and those with a gap of over 6 eV were about 1.2 eV off. The work and the dipole are unchecked. About a fifth of the library was added after this comparison: most of its magnets, ordered alloys and semimetals, every crystal of over 24 atoms, and those with Pr, Nd or a noble gas.", "properties": {"valence offset": {"bar": "missed, with a mean error in a change of 0.92 eV, against a bar of 0.35 and 1.76 for predicting no change", "least_change_taken_as_resolved": "0.95 eV"}, "conduction offset": {"bar": "missed, with a mean error in a change of 0.70 eV, against a bar of 0.35 and 1.42 for predicting no change", "least_change_taken_as_resolved": "0.95 eV"}}}, "known_limit": "Our DFT code often warns that a k-mesh, which is shifted off Γ, lacks the crystal's symmetry. For 107 bulk crystals with that warning, the HSE06 gaps were within 0.1 eV of VASP's. Its effect on the slabs is untested.", "warnings": ["Nothing tests how far the two crystals would react in time, or whether this interface could be grown. Other faces, endings or oxygen contents can give very different values."], "caution": "Some of these results are doubtful; see the notes after them.", "substrate": {"formula": "WO3", "space_group": "P4/nmm", "lattice_lengths_A": [5.302, 5.302, 3.92], "face": "(001)", "cells_in_the_ending": 1, "outer_planes_before_relaxing": "O, WO₄ at 2.0 Å, W at 2.3 Å (the cut goes through a plane of O₂, and leaves it partly filled, with O)", "on_the_relaxed_bare_face": "each element's outermost atom lies at a depth of 0.0 Å for O and 1.7 Å for W", "hse06_gap_eV": 1.66, "r2scan_rvv10_gap_without_spin_orbit_coupling_eV": 0.94, "spin_orbit_coupling_included": true, "bare_ionisation_energy_eV": 8.55, "bare_electron_affinity_eV": 6.88}, "film": {"formula": "ZnGa2S4", "space_group": "I-4", "lattice_lengths_A": [5.279, 5.279, 10.337], "face": "(100)", "cells_in_the_ending": 1, "outer_planes_before_relaxing": "S₂, ZnGa₂ at 1.4 Å, S₄ at 2.7 Å (the cut goes through a plane of S₄, and leaves it partly filled, with S₂)", "on_the_relaxed_bare_face": "each element's outermost atom lies at a depth of 0.0 Å for S, 1.2 Å for Ga and 1.7 Å for Zn", "note": "The lattice lengths are the unstrained crystal's, and the bare levels the strained film's.", "hse06_gap_eV": 3.57, "r2scan_rvv10_gap_without_spin_orbit_coupling_eV": 2.95, "spin_orbit_coupling_included": true, "bare_ionisation_energy_eV": 7.72, "bare_electron_affinity_eV": 4.15}, "fit": "1 cell of ZnGa₂S₄(100) on 2 of WO₃(001), with [010] along [100], in 56.2 Å² and 145 atoms; the film is strained by +2.6% and +0.4% in the plane and −1.6% along its normal", "values": {"valence_offset_eV": -0.61, "conduction_offset_eV": 1.3, "work_of_separation_J_per_m2": 0.14, "shortest_distance_across_A": 1.6, "interface_dipole_eV": -1.44, "alignment": "straddling (type I), with the lower conduction edge in WO₃ and the higher valence edge in WO₃"}, "standard_errors": {}, "definitions": {"valence_offset_eV": "The film's valence edge less the substrate's.", "conduction_offset_eV": "The film's conduction edge less the substrate's.", "work_of_separation_J_per_m2": "The energy to part the interface into two relaxed slabs, with the film still strained.", "shortest_distance_across_A": "The shortest distance between an atom of the substrate and one of the film.", "interface_dipole_eV": "How far joining raises the film's levels against the substrate's, from where a common vacuum level puts them."}, "search": ["the learned potential PET-MAD, with D3's dispersion, relaxed 32 placings, and has a work of separation of 0.34 J/m² for this one", "WO₃ ends, before relaxing and in one cell of its face, in O, WO₄ at 2.0 Å, W at 2.3 Å (the cut goes through a plane of O₂, and leaves it partly filled, with O)", "ZnGa₂S₄ ends, before relaxing and in one cell of its face, in S₂, ZnGa₂ at 1.4 Å, S₄ at 2.7 Å (the cut goes through a plane of S₄, and leaves it partly filled, with S₂)"], "other_endings": [], "bonding": "shortest distance across 1.60 Å (S–O, the film's atom first); contacts within 1.17 times their covalent radii and 0.7 Å of both atoms' shortest: S–O 1.8 per nm² at 1.60 Å, Ga–O 1.8 per nm² at 1.84 Å, S–W 1.8 per nm² at 2.85 Å", "structure": {"cell_A": [[5.302, 0.0, 0.0], [0.0, 10.605, 0.0], [0.0, 0.0, 56.0]], "symbols": "O W O O O O W O O W O O O O W O O W O O O O W O O W O O O O W O O W O O O O W O O W O O O O W O O W O O O O W O O W O O O O W O O W O O O O W O O W O O O O W O O W O O O O W O O W O O O O W O S S Zn Ga Ga S S S S Zn Ga Ga S S S S Zn Ga Ga S S S S Zn Ga Ga S S S S Zn Ga Ga S S S S Zn Ga Ga S S S S Zn Ga Ga S S", "substrate_atoms": 96, "positions_from_the_learned_potential_A": [[5.3, 2.65, 6.66], [0.01, 2.65, 8.34], [3.95, 1.3, 8.62], [1.35, 1.3, 8.62], [1.35, 4.01, 8.61], [3.94, 4.0, 8.61], [2.66, 0.0, 9.03], [5.3, 2.66, 10.66], [2.65, 10.6, 10.75], [0.0, 2.65, 12.42], [3.98, 1.33, 12.67], [1.33, 1.33, 12.67], [1.33, 3.98, 12.67], [3.98, 3.98, 12.67], [2.65, 0.0, 12.93], [0.0, 2.65, 14.59], [2.65, 0.0, 14.68], [0.0, 2.65, 16.34], [3.98, 1.33, 16.6], [1.33, 1.33, 16.6], [1.33, 3.98, 16.6], [3.98, 3.98, 16.6], [2.65, 0.0, 16.85], [0.0, 2.65, 18.51], [2.65, 0.0, 18.6], [0.0, 2.65, 20.26], [3.98, 1.33, 20.52], [1.33, 1.33, 20.52], [1.33, 3.98, 20.52], [3.98, 3.98, 20.52], [2.65, 0.0, 20.77], [0.0, 2.65, 22.43], [2.65, 0.0, 22.53], [0.0, 2.65, 24.18], [3.98, 1.33, 24.44], [1.33, 1.33, 24.44], [1.33, 3.98, 24.44], [3.98, 3.98, 24.44], [2.65, 0.0, 24.76], [0.08, 2.58, 26.37], [2.64, 10.54, 26.52], [0.04, 2.61, 28.1], [4.02, 1.27, 28.41], [1.37, 1.33, 28.51], [1.27, 4.0, 28.41], [3.95, 3.93, 28.22], [2.69, 0.0, 28.83], [2.76, 0.26, 30.62], [5.3, 7.95, 6.66], [0.01, 7.96, 8.34], [3.95, 6.6, 8.62], [1.35, 6.6, 8.62], [1.35, 9.31, 8.61], [3.94, 9.3, 8.61], [2.66, 5.3, 9.03], [5.3, 7.96, 10.66], [2.65, 5.3, 10.75], [0.0, 7.95, 12.42], [3.98, 6.63, 12.67], [1.33, 6.63, 12.67], [1.33, 9.28, 12.67], [3.98, 9.28, 12.67], [2.65, 5.3, 12.93], [0.0, 7.95, 14.59], [2.65, 5.3, 14.68], [0.0, 7.95, 16.34], [3.98, 6.63, 16.6], [1.33, 6.63, 16.6], [1.33, 9.28, 16.6], [3.98, 9.28, 16.6], [2.65, 5.3, 16.85], [0.0, 7.95, 18.51], [2.65, 5.3, 18.6], [0.0, 7.95, 20.26], [3.98, 6.63, 20.52], [1.33, 6.63, 20.52], [1.33, 9.28, 20.52], [3.98, 9.28, 20.52], [2.65, 5.3, 20.77], [0.0, 7.95, 22.43], [2.65, 5.3, 22.53], [0.0, 7.95, 24.18], [3.98, 6.63, 24.44], [1.33, 6.63, 24.44], [1.33, 9.28, 24.44], [3.98, 9.28, 24.44], [2.64, 5.3, 24.53], [0.07, 8.13, 26.45], [2.59, 5.35, 26.42], [0.04, 7.98, 28.15], [4.05, 6.63, 28.34], [1.36, 6.69, 28.48], [1.33, 9.29, 28.73], [4.01, 9.24, 28.7], [2.69, 5.28, 28.28], [2.85, 5.21, 30.22], [4.82, 5.34, 49.34], [2.09, 2.6, 49.23], [3.76, 6.2, 47.64], [3.13, 1.77, 47.53], [0.77, 4.04, 48.1], [2.14, 10.54, 46.66], [4.83, 8.0, 46.62], [4.84, 2.73, 46.53], [2.06, 5.22, 46.52], [0.78, 1.26, 45.24], [0.83, 6.65, 45.27], [3.47, 9.26, 45.28], [4.78, 5.27, 44.03], [2.17, 2.68, 43.99], [2.08, 8.02, 43.95], [4.78, 10.53, 43.89], [3.45, 6.62, 42.67], [3.45, 1.33, 42.67], [0.8, 3.98, 42.67], [2.12, 10.56, 41.43], [4.82, 8.0, 41.39], [4.72, 2.7, 41.35], [2.13, 5.25, 41.32], [0.8, 1.32, 40.08], [0.8, 6.64, 40.07], [3.45, 9.28, 40.07], [4.77, 5.25, 38.84], [2.17, 2.7, 38.79], [2.07, 8.01, 38.75], [4.78, 10.56, 38.72], [3.45, 6.62, 37.48], [3.45, 1.33, 37.48], [0.8, 3.98, 37.48], [2.1, 10.57, 36.23], [4.79, 8.07, 36.24], [4.74, 2.68, 36.13], [2.14, 5.26, 36.1], [0.77, 1.26, 34.81], [0.79, 6.72, 34.99], [3.45, 9.35, 34.89], [4.89, 5.21, 33.72], [2.22, 2.52, 33.47], [2.03, 8.09, 33.62], [4.76, 10.48, 33.4], [3.15, 6.26, 32.9], [3.52, 1.25, 32.04], [0.8, 3.8, 32.26], [4.82, 2.67, 30.88], [1.69, 5.65, 31.28]], "relaxed_positions_A": [[5.3, 2.65, 6.66], [0.01, 2.65, 8.34], [3.95, 1.3, 8.62], [1.35, 1.3, 8.62], [1.35, 4.01, 8.61], [3.94, 4.0, 8.61], [2.66, 0.0, 9.03], [5.3, 2.66, 10.66], [2.65, 10.6, 10.75], [0.0, 2.65, 12.42], [3.98, 1.33, 12.67], [1.33, 1.33, 12.67], [1.33, 3.98, 12.67], [3.98, 3.98, 12.67], [2.65, 0.0, 12.93], [0.0, 2.65, 14.59], [2.65, 0.0, 14.68], [0.0, 2.65, 16.34], [3.98, 1.33, 16.6], [1.33, 1.33, 16.6], [1.33, 3.98, 16.6], [3.98, 3.98, 16.6], [2.65, 0.0, 16.85], [0.0, 2.65, 18.51], [2.65, 0.0, 18.6], [0.0, 2.65, 20.26], [3.98, 1.33, 20.52], [1.33, 1.33, 20.52], [1.33, 3.98, 20.52], [3.98, 3.98, 20.52], [2.65, 0.0, 20.77], [0.0, 2.65, 22.43], [2.65, 0.0, 22.53], [0.0, 2.65, 24.18], [3.98, 1.33, 24.44], [1.33, 1.33, 24.44], [1.33, 3.98, 24.44], [3.98, 3.98, 24.44], [2.65, -0.0, 24.73], [0.1, 2.62, 26.36], [2.64, 10.56, 26.52], [0.03, 2.63, 28.08], [4.03, 1.27, 28.38], [1.37, 1.35, 28.49], [1.29, 4.0, 28.5], [3.96, 3.94, 28.24], [2.67, -0.0, 28.69], [2.74, 0.15, 30.52], [5.3, 7.95, 6.66], [0.01, 7.96, 8.34], [3.95, 6.6, 8.62], [1.35, 6.6, 8.62], [1.35, 9.31, 8.61], [3.94, 9.3, 8.61], [2.66, 5.3, 9.03], [5.3, 7.96, 10.66], [2.65, 5.3, 10.75], [0.0, 7.95, 12.42], [3.98, 6.63, 12.67], [1.33, 6.63, 12.67], [1.33, 9.28, 12.67], [3.98, 9.28, 12.67], [2.65, 5.3, 12.93], [0.0, 7.95, 14.59], [2.65, 5.3, 14.68], [0.0, 7.95, 16.34], [3.98, 6.63, 16.6], [1.33, 6.63, 16.6], [1.33, 9.28, 16.6], [3.98, 9.28, 16.6], [2.65, 5.3, 16.85], [0.0, 7.95, 18.51], [2.65, 5.3, 18.6], [0.0, 7.95, 20.26], [3.98, 6.63, 20.52], [1.33, 6.63, 20.52], [1.33, 9.28, 20.52], [3.98, 9.28, 20.52], [2.65, 5.3, 20.77], [0.0, 7.95, 22.43], [2.65, 5.3, 22.53], [0.0, 7.95, 24.18], [3.98, 6.63, 24.44], [1.33, 6.63, 24.44], [1.33, 9.28, 24.44], [3.98, 9.28, 24.44], [2.64, 5.3, 24.53], [0.05, 8.03, 26.36], [2.58, 5.34, 26.43], [0.03, 7.97, 28.08], [4.05, 6.61, 28.37], [1.36, 6.68, 28.49], [1.31, 9.29, 28.6], [4.0, 9.22, 28.58], [2.67, 5.29, 28.27], [2.84, 5.26, 30.26], [4.78, 5.29, 49.29], [2.04, 2.56, 49.18], [3.72, 6.16, 47.59], [3.08, 1.73, 47.48], [0.72, 4.0, 48.05], [2.09, 10.5, 46.61], [4.79, 7.96, 46.57], [4.79, 2.68, 46.48], [2.02, 5.17, 46.47], [0.74, 1.21, 45.19], [0.78, 6.61, 45.22], [3.42, 9.22, 45.23], [4.73, 5.23, 43.98], [2.12, 2.64, 43.94], [2.04, 7.98, 43.9], [4.73, 10.48, 43.84], [3.4, 6.58, 42.62], [3.4, 1.29, 42.62], [0.75, 3.93, 42.62], [2.07, 10.51, 41.38], [4.78, 7.96, 41.34], [4.68, 2.66, 41.3], [2.09, 5.21, 41.27], [0.75, 1.27, 40.03], [0.75, 6.59, 40.02], [3.4, 9.24, 40.02], [4.72, 5.21, 38.78], [2.13, 2.66, 38.74], [2.03, 7.96, 38.7], [4.74, 10.51, 38.67], [3.4, 6.58, 37.43], [3.4, 1.29, 37.42], [0.75, 3.93, 37.43], [2.06, 10.53, 36.2], [4.75, 8.03, 36.21], [4.7, 2.63, 36.09], [2.09, 5.22, 36.07], [0.72, 1.2, 34.73], [0.73, 6.67, 34.93], [3.41, 9.3, 34.85], [4.86, 5.16, 33.69], [2.18, 2.41, 33.4], [2.0, 8.04, 33.59], [4.72, 10.41, 33.35], [3.08, 6.17, 32.89], [3.46, 1.13, 31.9], [0.76, 3.71, 32.2], [4.69, 2.68, 30.85], [1.63, 5.58, 31.26]], "largest_force_eV_per_A": 0.057}, "notes_on_the_results": {"warnings": ["The slab of WO₃ carries a field, by which its levels are put 0.24 eV lower at the interface than in its middle. The values are less sure for that.", "WO₃'s bare levels, and so the dipole, are those of its partly filled plane, and may be far from a real surface's. So may the line-up, where the crystals hardly bond.", "ZnGa₂S₄'s bare levels, and so the dipole, are those of its partly filled plane, and may be far from a real surface's. So may the line-up, where the crystals hardly bond.", "The joined cell has next to no gap in r²SCAN, so the offsets depend on how the states there are filled."]}, "run_times": ["structure search with the learned potential PET-MAD and D3 (145 atoms): 524 s on 16 vCPUs (AMD EPYC).", "r²SCAN+rVV10 potentials and edges of a bulk crystal in our DFT code, 2 runs (7 to 8 atoms): 5 to 8 s each on 16 vCPUs (AMD EPYC, Intel Xeon).", "HSE06 band edges of a bulk crystal in our DFT code, 2 runs (7 to 8 atoms): 5 to 12 s each on 16 vCPUs (AMD EPYC).", "r²SCAN+rVV10 relaxation of a slab in our DFT code, 3 runs (49 to 145 atoms): 95 to 676 s each on 16 vCPUs (AMD EPYC, Intel Xeon).", "r²SCAN+rVV10 single point of a slab in our DFT code, 3 runs (49 to 145 atoms): 28 to 81 s each on 16 vCPUs (AMD EPYC)."]}